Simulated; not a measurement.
{"material": "I4mm Pb₂ZrTiO₆(110) [perovskite (100)] on P4/nmm LaOF(001)", "family": "junctions of semiconductors and insulators", "design": {"substrate": "LaOF", "film": "Pb2ZrTiO6", "fit": 1}, "method": "One abrupt interface between two stoichiometric slabs in vacuum, at 0 K, with the film strained to the substrate. Indices are on the axes of each space group's standard setting. Each crystal was relaxed beforehand in r²SCAN+rVV10 in VASP. The learned potential PET-MAD ranked its faces and endings, and with D3 chose the arrangement, and but for magnetic metals and some other magnets set the film's thinning and inner displacements and each slab's far face, which DFT holds as they are. r²SCAN+rVV10 in our DFT code (PAW, 480 eV, dipole correction) relaxed up to 6 Å on each side of the interface, and the same atoms of each slab alone, for up to three pairs of endings. The values are those of the pair with the highest work of separation less the cost of its two cuts, which is the potential's less what the bare slabs gain in DFT. Band edges are those of the unstrained bulk crystals in HSE06, plus any spin–orbit shift, lined up by the atoms' potentials in each slab's middle, and followed to the interface along any field there. The spin–orbit shifts of Pb₂ZrTiO₆ are HSE06's own, on that build. They're how far the whole zone's edges move, against the mean potential, when the coupling is turned on. The spin–orbit shifts of LaOF are from r²SCAN in VASP.", "check_against_measurements": {"summary": "The valence offsets were compared with published measurements on 103 pairs, whatever face was measured, and the conduction offsets on 40, many of them derived from measured gaps. They were 0.91 and 0.93 eV off (root mean square). Half of the valence offsets were within 0.38 eV, but 19 missed by over 1 eV, and the worst by 3.9 eV. Sorted afterwards, those with a face that is said to be made neutral by a partly filled plane, or with a warning of a field, did no better than predicting no change, and those with a gap of over 6 eV were about 1.2 eV off. The work and the dipole are unchecked. About a fifth of the library was added after this comparison: most of its magnets, ordered alloys and semimetals, every crystal of over 24 atoms, and those with Pr, Nd or a noble gas.", "properties": {"valence offset": {"bar": "missed, with a mean error in a change of 0.92 eV, against a bar of 0.35 and 1.76 for predicting no change", "least_change_taken_as_resolved": "0.95 eV"}, "conduction offset": {"bar": "missed, with a mean error in a change of 0.70 eV, against a bar of 0.35 and 1.42 for predicting no change", "least_change_taken_as_resolved": "0.95 eV"}}}, "known_limit": "Our DFT code often warns that a k-mesh, which is shifted off Γ, lacks the crystal's symmetry. For 107 bulk crystals with that warning, the HSE06 gaps were within 0.1 eV of VASP's. Its effect on the slabs is untested.", "warnings": ["Pb₂ZrTiO₆ is a small ordered cell, which stands for a crystal whose mixed atoms are usually disordered. Its gap and band edges may differ from a random one's by a few tenths of an eV.", "Nothing tests how far the two crystals would react in time, or whether this interface could be grown. Other faces, endings or oxygen contents can give very different values."], "caution": "Some of these results are doubtful; see the notes after them.", "substrate": {"formula": "LaOF", "space_group": "P4/nmm", "lattice_lengths_A": [4.059, 4.059, 5.797], "face": "(001)", "cells_in_the_ending": 1, "outer_planes_before_relaxing": "F, La at 1.6 Å, O₂ at 2.9 Å (the cut goes through a plane of F₂, and leaves it partly filled, with F)", "on_the_relaxed_bare_face": "each element's outermost atom lies at a depth of 0.0 Å for F, 1.3 Å for La and 2.5 Å for O", "hse06_gap_eV": 6.38, "r2scan_rvv10_gap_without_spin_orbit_coupling_eV": 5.02, "spin_orbit_coupling_included": true, "bare_ionisation_energy_eV": 7.65, "bare_electron_affinity_eV": 1.28}, "film": {"formula": "Pb2ZrTiO6", "space_group": "I4mm", "lattice_lengths_A": [5.683, 5.683, 8.287], "face": "(110)", "cells_in_the_ending": 1, "outer_planes_before_relaxing": "ZrTiO₄, Pb₂O₂ at 2.0 Å", "on_the_relaxed_bare_face": "each element's outermost atom lies at a depth of 0.0 Å for O, 0.1 Å for Zr, 0.2 Å for Ti and 1.7 Å for Pb", "note": "The lattice lengths are the unstrained crystal's, and the bare levels the strained film's.", "hse06_gap_eV": 3.11, "r2scan_rvv10_gap_without_spin_orbit_coupling_eV": 2.58, "spin_orbit_coupling_included": true, "bare_ionisation_energy_eV": 5.81, "bare_electron_affinity_eV": 2.7}, "fit": "1 cell of Pb₂ZrTiO₆(110) on 2 of LaOF(001), with [1-1-1] along [110], in 32.9 Å² and 98 atoms; the film is strained by +1.0% and −2.1% in the plane and +0.6% along its normal", "values": {"valence_offset_eV": 0.12, "conduction_offset_eV": -3.14, "work_of_separation_J_per_m2": 1.87, "shortest_distance_across_A": 1.94, "interface_dipole_eV": -1.72, "alignment": "between types I and II, as the two valence edges are nearly level"}, "standard_errors": {}, "definitions": {"valence_offset_eV": "The film's valence edge less the substrate's.", "conduction_offset_eV": "The film's conduction edge less the substrate's.", "work_of_separation_J_per_m2": "The energy to part the interface into two relaxed slabs, with the film still strained.", "shortest_distance_across_A": "The shortest distance between an atom of the substrate and one of the film.", "interface_dipole_eV": "How far joining raises the film's levels against the substrate's, from where a common vacuum level puts them."}, "search": ["the learned potential PET-MAD, with D3's dispersion, relaxed 32 placings of 2 pairs of endings, and has a work of separation of 1.96 J/m² for this one", "LaOF ends, before relaxing and in one cell of its face, in F, La at 1.6 Å, O₂ at 2.9 Å (the cut goes through a plane of F₂, and leaves it partly filled, with F)", "Pb₂ZrTiO₆ ends, before relaxing and in one cell of its face, in ZrTiO₄, Pb₂O₂ at 2.0 Å", "Pb₂ZrTiO₆'s indices are on its ordered cell's axes, and its (110) is the (100) face of its parent perovskite"], "other_endings": ["in the same DFT with Pb₂ZrTiO₆ ending in Pb₂O₂, ZrTiO₄ at 2.1 Å, which ranks 1.13 J/m² behind: valence offset +0.43 eV, conduction offset −2.84 eV, dipole −1.64 eV and work of separation 0.74 J/m², with a bare ionisation energy of 5.59 eV for Pb₂ZrTiO₆ and Pb–F nearest across (its joined cell's furthest atom, of F, moved 2.23 Å; less sure, for a rearranged joined cell and a slab that may have changed form)"], "bonding": "shortest distance across 1.94 Å (Ti–F, the film's atom first); contacts within 1.17 times their covalent radii and 0.7 Å of both atoms' shortest: Ti–F 3.0 per nm² at 1.94 Å, Zr–F 3.0 per nm² at 2.05 Å, O–La 6.1 per nm² at 2.91–2.92 Å", "structure": {"cell_A": [[4.059, 4.059, 0.0], [-4.059, 4.059, 0.0], [0.0, 0.0, 56.0]], "symbols": "F La O O La F F La O O La F F La O O La F F La O O La F F La O O La F F La O O La F F La O O La F F La O O La F O Pb Pb O Zr Ti O O O O O Pb Pb O Zr Ti O O O O O Pb Pb O Zr Ti O O O O O Pb Pb O Zr Ti O O O O O Pb Pb O Zr Ti O O O O", "substrate_atoms": 48, "positions_from_the_learned_potential_A": [[-4.03, 4.06, 7.01], [-0.0, 2.02, 8.37], [-0.0, 0.0, 9.76], [-2.03, 6.09, 9.52], [-2.03, 4.06, 10.9], [0.0, 0.0, 12.56], [2.03, 2.03, 12.56], [0.0, 2.03, 14.21], [0.0, 0.0, 15.46], [2.03, 2.03, 15.46], [-2.03, 4.06, 16.72], [0.0, 0.0, 18.36], [2.03, 2.03, 18.36], [0.0, 2.03, 20.0], [0.0, 0.0, 21.26], [2.03, 2.03, 21.26], [-2.03, 4.06, 22.51], [0.0, 0.0, 24.16], [2.03, 2.03, 24.16], [-0.0, 2.04, 25.84], [4.04, 4.05, 27.03], [-2.03, 6.08, 27.0], [-2.01, 4.11, 28.31], [0.09, 1.9, 28.86], [0.03, 4.06, 7.01], [-0.0, 6.08, 8.37], [-0.0, 4.06, 9.76], [2.03, 6.09, 9.52], [2.02, 4.06, 10.9], [0.0, 4.06, 12.56], [-2.03, 2.03, 12.56], [-0.0, 6.09, 14.21], [0.0, 4.06, 15.46], [-2.03, 2.03, 15.46], [2.03, 4.06, 16.72], [0.0, 4.06, 18.36], [-2.03, 2.03, 18.36], [-0.0, 6.09, 20.0], [0.0, 4.06, 21.26], [-2.03, 2.03, 21.26], [2.03, 4.06, 22.51], [0.0, 4.06, 24.16], [-2.03, 2.03, 24.16], [0.01, 6.09, 25.83], [0.02, 4.07, 27.09], [-2.04, 2.05, 27.11], [2.06, 4.07, 28.3], [-0.22, 6.13, 28.96], [-0.49, 2.13, 48.99], [2.07, 4.45, 48.95], [-1.67, 4.18, 48.92], [0.12, 5.72, 48.88], [0.06, 2.02, 47.01], [0.03, 6.14, 47.04], [2.06, 2.24, 47.13], [1.91, 5.56, 46.9], [-3.79, 3.92, 47.09], [-0.52, 4.0, 46.93], [-0.14, 5.91, 45.03], [-1.82, 4.18, 44.94], [2.15, 4.26, 44.88], [-0.16, 1.92, 44.91], [0.02, 6.12, 42.95], [0.03, 2.08, 42.95], [2.01, 5.93, 42.95], [1.88, 1.89, 42.94], [-0.14, 3.94, 42.95], [3.87, 4.05, 42.94], [-0.16, 1.91, 40.98], [2.23, 4.24, 40.98], [-1.83, 4.24, 40.87], [-0.16, 5.96, 40.86], [0.02, 2.06, 38.91], [0.03, 6.14, 38.91], [-2.05, 5.93, 38.91], [1.88, 5.95, 38.9], [3.92, 3.94, 38.91], [-0.19, 4.05, 38.9], [-0.16, 5.97, 36.94], [-1.83, 4.24, 36.94], [2.23, 4.24, 36.83], [-0.16, 1.9, 36.82], [0.01, 6.12, 34.88], [0.02, 2.1, 34.89], [2.0, 5.88, 34.92], [1.89, 1.98, 34.8], [-0.16, 3.94, 34.92], [3.93, 4.06, 34.83], [-0.25, 1.97, 32.92], [2.15, 4.26, 32.97], [-1.91, 4.31, 32.66], [0.02, 5.86, 32.78], [-0.02, 2.08, 30.91], [0.07, 6.14, 30.89], [2.01, 2.12, 30.97], [1.9, 5.76, 30.64], [-3.91, 3.93, 30.86], [-0.37, 4.05, 30.68]], "relaxed_positions_A": [[-4.03, 4.06, 7.01], [-0.0, 2.02, 8.37], [-0.0, 0.0, 9.76], [-2.03, 6.09, 9.52], [-2.03, 4.06, 10.9], [0.0, 0.0, 12.56], [2.03, 2.03, 12.56], [0.0, 2.03, 14.21], [0.0, 0.0, 15.46], [2.03, 2.03, 15.46], [-2.03, 4.06, 16.72], [0.0, 0.0, 18.36], [2.03, 2.03, 18.36], [0.0, 2.03, 20.0], [0.0, 0.0, 21.26], [2.03, 2.03, 21.26], [-2.03, 4.06, 22.51], [0.0, 0.0, 24.16], [2.03, 2.03, 24.16], [-0.0, 2.03, 25.81], [4.04, 4.05, 27.02], [-2.03, 6.08, 27.0], [-2.01, 4.1, 28.29], [0.09, 1.89, 28.88], [0.03, 4.06, 7.01], [-0.0, 6.08, 8.37], [-0.0, 4.06, 9.76], [2.03, 6.09, 9.52], [2.02, 4.06, 10.9], [0.0, 4.06, 12.56], [-2.03, 2.03, 12.56], [0.0, 6.09, 14.21], [0.0, 4.06, 15.46], [-2.03, 2.03, 15.46], [2.03, 4.06, 16.72], [0.0, 4.06, 18.36], [-2.03, 2.03, 18.36], [0.0, 6.09, 20.0], [0.0, 4.06, 21.26], [-2.03, 2.03, 21.26], [2.03, 4.06, 22.51], [0.0, 4.06, 24.16], [-2.03, 2.03, 24.16], [0.01, 6.09, 25.8], [0.02, 4.06, 27.08], [-2.03, 2.05, 27.09], [2.06, 4.07, 28.28], [-0.23, 6.13, 28.98], [-0.49, 2.13, 49.0], [2.07, 4.45, 48.97], [-1.67, 4.18, 48.94], [0.12, 5.72, 48.89], [0.06, 2.02, 47.02], [0.03, 6.14, 47.06], [2.06, 2.24, 47.14], [1.91, 5.56, 46.92], [-3.79, 3.92, 47.11], [-0.52, 4.0, 46.95], [-0.14, 5.91, 45.05], [-1.82, 4.18, 44.96], [2.15, 4.25, 44.89], [-0.16, 1.92, 44.93], [0.02, 6.12, 42.96], [0.03, 2.08, 42.96], [2.01, 5.93, 42.97], [1.88, 1.89, 42.96], [-0.14, 3.93, 42.97], [3.87, 4.05, 42.96], [-0.16, 1.91, 41.0], [2.23, 4.24, 41.0], [-1.83, 4.24, 40.89], [-0.16, 5.96, 40.88], [0.02, 2.06, 38.92], [0.03, 6.14, 38.92], [-2.05, 5.93, 38.92], [1.88, 5.95, 38.92], [3.91, 3.93, 38.93], [-0.19, 4.05, 38.92], [-0.16, 5.97, 36.96], [-1.83, 4.24, 36.96], [2.22, 4.24, 36.84], [-0.16, 1.9, 36.84], [0.01, 6.13, 34.89], [0.01, 2.09, 34.9], [2.0, 5.87, 34.94], [1.88, 1.98, 34.81], [-0.18, 3.94, 34.95], [3.94, 4.06, 34.85], [-0.26, 1.98, 32.94], [2.13, 4.25, 32.95], [-1.92, 4.3, 32.68], [0.02, 5.86, 32.79], [-0.02, 2.08, 30.92], [0.06, 6.13, 30.9], [2.01, 2.13, 31.01], [1.89, 5.75, 30.66], [-3.9, 3.93, 30.89], [-0.38, 4.05, 30.7]], "largest_force_eV_per_A": 0.034}, "notes_on_the_results": {"warnings": ["LaOF's bare levels, and so the dipole, are those of its partly filled plane, and may be far from a real surface's. So may the line-up, where the crystals hardly bond.", "The joined cell has rearranged, moving an atom of F in LaOF by 2.5 Å, and another search could end elsewhere.", "In the joined cell, through much of the slab of Pb₂ZrTiO₆, some distances between neighbours have changed by about 0.3 Å beyond any strain, so it may no longer have the structure that is named.", "The comparison with measurements had no search of the whole zone, and took every spin–orbit shift from r²SCAN, so it doesn't test how the edges of Pb₂ZrTiO₆ are found here."]}, "run_times": ["structure search with the learned potential PET-MAD and D3 (98 atoms): 287 s on 16 vCPUs (AMD EPYC).", "r²SCAN+rVV10 potentials and edges of a bulk crystal in our DFT code, 2 runs (6 to 10 atoms): 4 to 7 s each on 16 vCPUs (AMD EPYC).", "HSE06 band edges of a bulk crystal in our DFT code, 2 runs (6 to 10 atoms): 8 to 39 s each on 16 vCPUs (AMD EPYC, Intel Xeon).", "r²SCAN+rVV10 relaxation of a slab in our DFT code, 5 runs (48 to 98 atoms): 42 to 442 s each on 16 vCPUs (AMD EPYC, Intel Xeon).", "r²SCAN+rVV10 single point of a slab in our DFT code, 5 runs (48 to 98 atoms): 17 to 97 s each on 16 vCPUs (AMD EPYC).", "HSE06 band edges of LaOF, at listed points and over the zone, in our DFT code (6 atoms): 26 s on 16 vCPUs (AMD EPYC).", "HSE06 band edges of Pb₂ZrTiO₆, at listed points and over the zone, in our DFT code (10 atoms): 21 s on 16 vCPUs (AMD EPYC).", "HSE06 band edges of Pb₂ZrTiO₆ over the zone, without and with spin–orbit coupling, each started from r²SCAN, in our DFT code (10 atoms): 351 s on 16 vCPUs (Intel Xeon)."]}